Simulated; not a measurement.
{"material": "P4₂/mnm TiO₂(100) on P6₃/mmc MoTe₂(0001)", "family": "junctions of semiconductors and insulators", "design": {"substrate": "MoTe2", "film": "TiO2", "fit": 1}, "method": "One abrupt interface between two stoichiometric slabs in vacuum, at 0 K, with the film strained to the substrate. Indices are on the axes of each space group's standard setting. Each crystal was relaxed beforehand in r²SCAN+rVV10 in VASP. The learned potential PET-MAD ranked its faces and endings, and with D3 chose the arrangement, and but for magnetic metals and some other magnets set the film's thinning and inner displacements and each slab's far face, which DFT holds as they are. r²SCAN+rVV10 in our DFT code (PAW, 480 eV, dipole correction) relaxed up to 6 Å on each side of the interface, and the same atoms of each slab alone, for up to three pairs of endings. The values are those of the pair with the highest work of separation less the cost of its two cuts, which is the potential's less what the bare slabs gain in DFT. Band edges are those of the unstrained bulk crystals in HSE06, plus any spin–orbit shift from r²SCAN in VASP, lined up by the atoms' potentials in each slab's middle, and followed to the interface along any field there.", "check_against_measurements": {"summary": "The valence offsets were compared with published measurements on 103 pairs, whatever face was measured, and the conduction offsets on 40, many of them derived from measured gaps. They were 0.91 and 0.93 eV off (root mean square). Half of the valence offsets were within 0.38 eV, but 19 missed by over 1 eV, and the worst by 3.9 eV. Sorted afterwards, those with a face that is said to be made neutral by a partly filled plane, or with a warning of a field, did no better than predicting no change, and those with a gap of over 6 eV were about 1.2 eV off. The work and the dipole are unchecked. About a fifth of the library was added after this comparison: most of its magnets, ordered alloys and semimetals, every crystal of over 24 atoms, and those with Pr, Nd or a noble gas.", "properties": {"valence offset": {"bar": "missed, with a mean error in a change of 0.92 eV, against a bar of 0.35 and 1.76 for predicting no change", "least_change_taken_as_resolved": "0.95 eV"}, "conduction offset": {"bar": "missed, with a mean error in a change of 0.70 eV, against a bar of 0.35 and 1.42 for predicting no change", "least_change_taken_as_resolved": "0.95 eV"}}}, "warnings": ["Nothing tests how far the two crystals would react in time, or whether this interface could be grown. Other faces, endings or oxygen contents can give very different values."], "caution": "Some of these results are doubtful; see the notes after them.", "substrate": {"formula": "MoTe2", "space_group": "P6_3/mmc", "lattice_lengths_A": [3.546, 3.546, 14.239], "face": "(0001)", "cells_in_the_ending": 1, "outer_planes_before_relaxing": "Te, Mo at 1.8 Å", "on_the_relaxed_bare_face": "each element's outermost atom lies at a depth of 0.0 Å for Te and 1.8 Å for Mo", "hse06_gap_eV": 1.21, "r2scan_rvv10_gap_without_spin_orbit_coupling_eV": 0.9, "spin_orbit_coupling_included": true, "bare_ionisation_energy_eV": 5.14, "bare_electron_affinity_eV": 3.93}, "film": {"formula": "TiO2", "space_group": "P4_2/mnm", "lattice_lengths_A": [4.587, 4.587, 2.957], "face": "(100)", "cells_in_the_ending": 1, "outer_planes_before_relaxing": "O, Ti at 0.9 Å, O at 1.8 Å, O at 2.3 Å", "on_the_relaxed_bare_face": "each element's outermost atom lies at a depth of 0.0 Å for O and 0.9 Å for Ti", "note": "The lattice lengths are the unstrained crystal's, and the bare levels the strained film's.", "hse06_gap_eV": 3.37, "r2scan_rvv10_gap_without_spin_orbit_coupling_eV": 2.21, "spin_orbit_coupling_included": false, "bare_ionisation_energy_eV": 8.23, "bare_electron_affinity_eV": 4.85}, "fit": "4 cells of TiO₂(100) on 5 of MoTe₂(0001), with [001] along [1-100], in 54.4 Å² and 156 atoms; the film is strained by +3.8% and −3.4% in the plane and +0.1% along its normal", "values": {"valence_offset_eV": -2.69, "conduction_offset_eV": -0.53, "work_of_separation_J_per_m2": 0.31, "shortest_distance_across_A": 3.29, "interface_dipole_eV": 0.4, "alignment": "staggered (type II), with the lower conduction edge in TiO₂ and the higher valence edge in MoTe₂"}, "standard_errors": {"valence_offset_eV": 0.2, "conduction_offset_eV": 0.2, "interface_dipole_eV": 0.2}, "definitions": {"valence_offset_eV": "The film's valence edge less the substrate's.", "conduction_offset_eV": "The film's conduction edge less the substrate's.", "work_of_separation_J_per_m2": "The energy to part the interface into two relaxed slabs, with the film still strained.", "shortest_distance_across_A": "The shortest distance between an atom of the substrate and one of the film.", "interface_dipole_eV": "How far joining raises the film's levels against the substrate's, from where a common vacuum level puts them.", "standard_errors": "Rough allowances for tied endings, a field in a slab, charge in r²SCAN's bands or a semimetal's gap on the k-mesh. They aren't statistical, and leave out the method's own error."}, "search": ["the learned potential PET-MAD, with D3's dispersion, relaxed 32 placings, and has a work of separation of 0.48 J/m² for this one", "MoTe₂ ends, before relaxing and in one cell of its face, in Te, Mo at 1.8 Å", "TiO₂ ends, before relaxing and in one cell of its face, in O, Ti at 0.9 Å, O at 1.8 Å, O at 2.3 Å"], "other_endings": [], "bonding": "shortest distance across 3.29 Å (O–Te, the film's atom first); contacts within 1.17 times their covalent radii and 0.7 Å of both atoms' shortest: none", "structure": {"cell_A": [[0.0, 6.142, 0.0], [-8.865, -3.071, 0.0], [0.0, 0.0, 60.48]], "symbols": "Te Mo Te Te Mo Te Te Mo Te Te Mo Te Te Mo Te Te Mo Te Te Mo Te Te Mo Te Te Mo Te Te Mo Te Te Mo Te Te Mo Te Te Mo Te Te Mo Te Te Mo Te Te Mo Te Te Mo Te Te Mo Te Te Mo Te Te Mo Te O Ti O O Ti O O Ti O O Ti O O Ti O O Ti O O Ti O O Ti O O Ti O O Ti O O Ti O O Ti O O Ti O O Ti O O Ti O O Ti O O Ti O O Ti O O Ti O O Ti O O Ti O O Ti O O Ti O O Ti O O Ti O O Ti O O Ti O O Ti O O Ti O O Ti O O Ti O O Ti O", "substrate_atoms": 60, "positions_from_the_learned_potential_A": [[-5.32, 1.02, 7.49], [-7.1, 2.05, 9.28], [-5.32, 1.02, 11.07], [-7.09, 2.05, 14.55], [-5.32, 1.02, 16.34], [-7.09, 2.05, 18.14], [-5.32, 1.02, 21.67], [-7.09, 2.05, 23.46], [-5.32, 1.02, 25.26], [-7.09, 2.05, 28.75], [-5.32, 1.02, 30.54], [-7.08, 2.05, 32.33], [-1.78, 1.02, 7.49], [-3.55, 2.05, 9.28], [-1.78, 1.02, 11.07], [-3.55, 2.05, 14.55], [-1.77, 1.02, 16.34], [-3.55, 2.05, 18.14], [-1.77, 1.02, 21.67], [-3.55, 2.05, 23.46], [-1.77, 1.02, 25.26], [-3.54, 2.06, 28.75], [-1.77, 1.01, 30.53], [-3.53, 2.05, 32.3], [-3.55, 4.09, 7.49], [-5.33, -1.02, 9.28], [-3.55, 4.09, 11.07], [-5.32, -1.02, 14.55], [-3.55, 4.09, 16.34], [-5.32, -1.02, 18.14], [-3.55, 4.09, 21.67], [-5.32, -1.02, 23.46], [-3.55, 4.09, 25.26], [-5.31, -1.02, 28.74], [-3.54, 4.11, 30.54], [-5.32, -1.02, 32.34], [-7.1, -2.05, 7.49], [-0.01, 2.05, 9.28], [-7.1, -2.05, 11.07], [0.0, 2.05, 14.55], [-7.09, -2.05, 16.34], [0.0, 2.05, 18.14], [-7.09, -2.05, 21.67], [0.0, 2.05, 23.46], [-7.09, -2.05, 25.26], [-8.86, -1.01, 28.75], [-7.08, -2.04, 30.54], [-8.86, -1.02, 32.3], [-0.0, 4.09, 7.49], [-1.78, 5.12, 9.28], [-0.01, 4.09, 11.07], [-1.77, 5.12, 14.55], [0.0, 4.09, 16.34], [-1.77, 5.12, 18.14], [0.0, 4.09, 21.67], [-1.77, 5.12, 23.46], [0.0, 4.09, 25.26], [-1.77, 5.12, 28.74], [-0.0, 4.11, 30.54], [-1.77, 5.13, 32.36], [-1.8, 5.09, 52.99], [-1.29, 3.55, 52.08], [-0.1, 5.1, 51.28], [-2.42, 3.56, 50.67], [-3.45, -1.05, 49.8], [-8.67, 0.49, 48.93], [-2.01, 5.09, 48.39], [-1.19, 3.55, 47.5], [-0.32, 5.09, 46.61], [-2.53, 3.56, 46.1], [-3.4, -1.05, 45.21], [-8.71, 0.48, 44.31], [-2.06, 5.09, 43.8], [-1.19, 3.55, 42.91], [-0.32, 5.09, 42.02], [-2.53, 3.56, 41.5], [-3.4, -1.05, 40.61], [-8.65, 0.48, 39.7], [-2.02, 5.09, 39.16], [-1.22, 3.56, 38.32], [-0.19, 5.09, 37.42], [-2.31, 3.55, 36.82], [-3.48, -1.06, 36.05], [-8.42, 0.48, 35.09], [-6.24, 2.02, 52.99], [-5.72, 0.48, 52.08], [-4.53, 2.02, 51.28], [-6.85, 0.49, 50.67], [-7.88, 2.02, 49.8], [-4.24, 0.49, 48.93], [-6.44, 2.02, 48.39], [-5.62, 0.48, 47.5], [-4.75, 2.02, 46.61], [-6.97, 0.49, 46.1], [-7.84, 2.02, 45.21], [-4.27, 0.48, 44.31], [-6.49, 2.01, 43.8], [-5.62, 0.48, 42.91], [-4.75, 2.02, 42.02], [-6.97, 0.49, 41.5], [-7.84, 2.02, 40.61], [-4.22, 0.48, 39.7], [-6.45, 2.02, 39.16], [-5.66, 0.49, 38.33], [-4.63, 2.02, 37.42], [-6.74, 0.48, 36.82], [-7.91, 2.02, 36.05], [-3.99, 0.48, 35.08], [-1.8, 2.02, 52.99], [-1.29, 0.48, 52.08], [-0.1, 2.02, 51.28], [-2.42, 0.49, 50.67], [-3.45, 2.02, 49.8], [-8.67, -2.58, 48.93], [-2.01, 2.02, 48.39], [-1.19, 0.48, 47.5], [-0.32, 2.02, 46.61], [-2.53, 0.49, 46.1], [-3.4, 2.02, 45.21], [-8.71, -2.59, 44.31], [-2.06, 2.01, 43.8], [-1.19, 0.48, 42.91], [-0.32, 2.02, 42.02], [-2.53, 0.49, 41.5], [-3.4, 2.02, 40.61], [-8.65, -2.59, 39.7], [-2.01, 2.02, 39.16], [-1.22, 0.48, 38.32], [-0.19, 2.02, 37.43], [-2.31, 0.49, 36.82], [-3.48, 2.01, 36.05], [-8.43, -2.59, 35.09], [-6.24, -1.05, 52.99], [-5.72, 3.55, 52.08], [-4.53, -1.05, 51.28], [-6.85, 3.56, 50.67], [-7.88, -1.05, 49.8], [-4.24, 3.56, 48.93], [-6.44, -1.05, 48.39], [-5.62, 3.55, 47.5], [-4.75, -1.05, 46.61], [-6.97, 3.56, 46.1], [-7.84, -1.05, 45.21], [-4.27, 3.55, 44.31], [-6.49, -1.06, 43.8], [-5.62, 3.55, 42.91], [-4.75, -1.05, 42.02], [-6.97, 3.56, 41.5], [-7.84, -1.05, 40.61], [-4.22, 3.55, 39.7], [-6.45, -1.05, 39.16], [-5.65, 3.56, 38.32], [-4.62, -1.05, 37.42], [-6.74, 3.55, 36.82], [-7.91, -1.05, 36.06], [-4.0, 3.56, 35.09]], "relaxed_positions_A": [[-5.32, 1.02, 7.49], [-7.1, 2.05, 9.28], [-5.32, 1.02, 11.07], [-7.09, 2.05, 14.55], [-5.32, 1.02, 16.34], [-7.09, 2.05, 18.14], [-5.32, 1.02, 21.67], [-7.09, 2.05, 23.46], [-5.32, 1.02, 25.26], [-7.09, 2.04, 28.72], [-5.32, 1.01, 30.51], [-7.07, 2.04, 32.3], [-1.78, 1.02, 7.49], [-3.55, 2.05, 9.28], [-1.78, 1.02, 11.07], [-3.55, 2.05, 14.55], [-1.77, 1.02, 16.34], [-3.55, 2.05, 18.14], [-1.77, 1.02, 21.67], [-3.55, 2.05, 23.46], [-1.77, 1.02, 25.26], [-3.54, 2.04, 28.72], [-1.76, 1.0, 30.49], [-3.53, 2.04, 32.27], [-3.55, 4.09, 7.49], [-5.33, -1.02, 9.28], [-3.55, 4.09, 11.07], [-5.32, -1.02, 14.55], [-3.55, 4.09, 16.34], [-5.32, -1.02, 18.14], [-3.55, 4.09, 21.67], [-5.32, -1.02, 23.46], [-3.55, 4.09, 25.26], [-5.31, -1.03, 28.71], [-3.54, 4.1, 30.51], [-5.33, -1.03, 32.31], [-7.1, -2.05, 7.49], [-0.01, 2.05, 9.28], [-7.1, -2.05, 11.07], [0.0, 2.05, 14.55], [-7.09, -2.05, 16.34], [0.0, 2.05, 18.14], [-7.09, -2.05, 21.67], [0.0, 2.05, 23.46], [-7.09, -2.05, 25.26], [-8.86, -1.03, 28.71], [-7.08, -2.06, 30.5], [-8.87, -1.03, 32.27], [-0.0, 4.09, 7.49], [-1.78, 5.12, 9.28], [-0.01, 4.09, 11.07], [-1.77, 5.12, 14.55], [0.0, 4.09, 16.34], [-1.77, 5.12, 18.14], [0.0, 4.09, 21.67], [-1.77, 5.12, 23.46], [0.0, 4.09, 25.26], [-1.77, 5.1, 28.71], [-0.0, 4.1, 30.51], [-1.77, 5.11, 32.32], [-1.79, 5.09, 53.0], [-1.27, 3.55, 52.09], [-0.08, 5.1, 51.29], [-2.4, 3.56, 50.68], [-3.43, -1.04, 49.81], [-8.65, 0.49, 48.94], [-1.99, 5.1, 48.41], [-1.17, 3.56, 47.51], [-0.3, 5.1, 46.62], [-2.51, 3.56, 46.11], [-3.38, -1.05, 45.22], [-8.69, 0.48, 44.32], [-2.04, 5.09, 43.81], [-1.17, 3.56, 42.92], [-0.3, 5.1, 42.03], [-2.51, 3.56, 41.52], [-3.38, -1.05, 40.62], [-8.66, 0.49, 39.74], [-2.01, 5.1, 39.18], [-1.2, 3.56, 38.32], [-0.17, 5.1, 37.47], [-2.3, 3.55, 36.84], [-3.48, -1.04, 36.06], [-8.47, 0.49, 35.16], [-6.22, 2.02, 53.0], [-5.7, 0.48, 52.09], [-4.51, 2.03, 51.29], [-6.83, 0.49, 50.68], [-7.86, 2.03, 49.81], [-4.22, 0.49, 48.94], [-6.42, 2.03, 48.41], [-5.6, 0.49, 47.51], [-4.73, 2.03, 46.62], [-6.95, 0.49, 46.11], [-7.82, 2.02, 45.22], [-4.25, 0.48, 44.32], [-6.47, 2.02, 43.81], [-5.6, 0.49, 42.92], [-4.73, 2.03, 42.03], [-6.95, 0.49, 41.52], [-7.82, 2.02, 40.62], [-4.22, 0.49, 39.74], [-6.44, 2.03, 39.18], [-5.64, 0.49, 38.32], [-4.6, 2.03, 37.47], [-6.73, 0.49, 36.84], [-7.91, 2.03, 36.05], [-4.04, 0.49, 35.16], [-1.79, 2.02, 53.0], [-1.27, 0.48, 52.09], [-0.08, 2.03, 51.29], [-2.4, 0.49, 50.68], [-3.43, 2.03, 49.81], [-8.65, -2.58, 48.94], [-1.99, 2.03, 48.41], [-1.17, 0.49, 47.51], [-0.3, 2.03, 46.62], [-2.51, 0.49, 46.11], [-3.38, 2.02, 45.22], [-8.69, -2.59, 44.32], [-2.04, 2.02, 43.81], [-1.17, 0.49, 42.92], [-0.3, 2.03, 42.03], [-2.51, 0.49, 41.52], [-3.38, 2.02, 40.62], [-8.66, -2.58, 39.74], [-2.01, 2.03, 39.19], [-1.2, 0.49, 38.32], [-0.17, 2.03, 37.48], [-2.3, 0.5, 36.84], [-3.49, 2.03, 36.06], [-8.46, -2.57, 35.16], [-6.22, -1.05, 53.0], [-5.7, 3.55, 52.09], [-4.51, -1.04, 51.29], [-6.83, 3.56, 50.68], [-7.86, -1.04, 49.81], [-4.22, 3.56, 48.94], [-6.42, -1.04, 48.41], [-5.6, 3.56, 47.51], [-4.73, -1.04, 46.62], [-6.95, 3.56, 46.11], [-7.82, -1.05, 45.22], [-4.25, 3.55, 44.32], [-6.47, -1.05, 43.81], [-5.6, 3.56, 42.92], [-4.73, -1.04, 42.03], [-6.95, 3.56, 41.52], [-7.82, -1.05, 40.62], [-4.22, 3.56, 39.74], [-6.45, -1.04, 39.18], [-5.64, 3.56, 38.32], [-4.6, -1.04, 37.48], [-6.73, 3.56, 36.84], [-7.91, -1.04, 36.07], [-4.04, 3.57, 35.16]], "largest_force_eV_per_A": 0.009}, "notes_on_the_results": {"warnings": ["In r²SCAN's narrower gaps the two crystals' bands overlap, so charge that passes between them may make the offsets too small."]}, "run_times": ["structure search with the learned potential PET-MAD and D3 (156 atoms): 300 s on 16 vCPUs (AMD EPYC).", "r²SCAN+rVV10 potentials and edges of a bulk crystal in our DFT code, 2 runs (6 atoms): 4 s each on 16 vCPUs (AMD EPYC).", "HSE06 band edges of a bulk crystal in our DFT code, 2 runs (6 atoms): 6 to 31 s each on 16 vCPUs (AMD EPYC, Intel Xeon).", "r²SCAN+rVV10 relaxation of a slab in our DFT code, 3 runs (60 to 156 atoms): 63 to 708 s each on 16 vCPUs (AMD EPYC).", "r²SCAN+rVV10 single point of a slab in our DFT code, 3 runs (60 to 156 atoms): 59 to 431 s each on 16 vCPUs (AMD EPYC)."]}